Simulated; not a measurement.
{"material": "Fm-3m K₂PdCl₆(100) on Fm-3m CaO(100)", "family": "junctions of semiconductors and insulators", "design": {"substrate": "CaO", "film": "K2PdCl6", "fit": 1}, "method": "One abrupt interface between two stoichiometric slabs in vacuum, at 0 K, with the film strained to the substrate. Indices are on the axes of each space group's standard setting. Each crystal was relaxed beforehand in r²SCAN+rVV10 in VASP. The learned potential PET-MAD ranked its faces and endings, and with D3 chose the arrangement, and but for magnetic metals and some other magnets set the film's thinning and inner displacements and each slab's far face, which DFT holds as they are. r²SCAN+rVV10 in our DFT code (PAW, 480 eV, dipole correction) relaxed up to 6 Å on each side of the interface, and the same atoms of each slab alone, for up to three pairs of endings. The values are those of the pair with the highest work of separation less the cost of its two cuts, which is the potential's less what the bare slabs gain in DFT. Band edges are those of the unstrained bulk crystals in HSE06, plus any spin–orbit shift from r²SCAN in VASP, lined up by the atoms' potentials in each slab's middle, and followed to the interface along any field there.", "check_against_measurements": {"summary": "The valence offsets were compared with published measurements on 103 pairs, whatever face was measured, and the conduction offsets on 40, many of them derived from measured gaps. They were 0.91 and 0.93 eV off (root mean square). Half of the valence offsets were within 0.38 eV, but 19 missed by over 1 eV, and the worst by 3.9 eV. Sorted afterwards, those with a face that is said to be made neutral by a partly filled plane, or with a warning of a field, did no better than predicting no change, and those with a gap of over 6 eV were about 1.2 eV off. The work and the dipole are unchecked. About a fifth of the library was added after this comparison: most of its magnets, ordered alloys and semimetals, every crystal of over 24 atoms, and those with Pr, Nd or a noble gas.", "properties": {"valence offset": {"bar": "missed, with a mean error in a change of 0.92 eV, against a bar of 0.35 and 1.76 for predicting no change", "least_change_taken_as_resolved": "0.95 eV"}, "conduction offset": {"bar": "missed, with a mean error in a change of 0.70 eV, against a bar of 0.35 and 1.42 for predicting no change", "least_change_taken_as_resolved": "0.95 eV"}}}, "known_limit": "Our DFT code often warns that a k-mesh, which is shifted off Γ, lacks the crystal's symmetry. For 107 bulk crystals with that warning, the HSE06 gaps were within 0.1 eV of VASP's. Its effect on the slabs is untested.", "warnings": ["Nothing tests how far the two crystals would react in time, or whether this interface could be grown. Other faces, endings or oxygen contents can give very different values."], "caution": "Some of these results are doubtful; see the notes after them.", "substrate": {"formula": "CaO", "space_group": "Fm-3m", "lattice_lengths_A": [4.793, 4.793, 4.793], "face": "(100)", "cells_in_the_ending": 1, "outer_planes_before_relaxing": "CaO, CaO at 2.4 Å", "on_the_relaxed_bare_face": "each element's outermost atom lies at a depth of 0.0 Å for Ca and 0.0 Å for O", "hse06_gap_eV": 5.31, "r2scan_rvv10_gap_without_spin_orbit_coupling_eV": 4.16, "spin_orbit_coupling_included": false, "bare_ionisation_energy_eV": 5.2, "bare_electron_affinity_eV": -0.12}, "film": {"formula": "K2PdCl6", "space_group": "Fm-3m", "lattice_lengths_A": [9.62, 9.62, 9.62], "face": "(100)", "cells_in_the_ending": 1, "outer_planes_before_relaxing": "KCl, PdCl₄ at 2.4 Å (the cut goes through a plane of K₂Cl₂, and leaves it partly filled, with KCl)", "on_the_relaxed_bare_face": "each element's outermost atom lies at a depth of 0.0 Å for Cl, 0.4 Å for K and 2.3 Å for Pd", "note": "The lattice lengths are the unstrained crystal's, and the bare levels the strained film's.", "hse06_gap_eV": 2.14, "r2scan_rvv10_gap_without_spin_orbit_coupling_eV": 1.23, "spin_orbit_coupling_included": true, "bare_ionisation_energy_eV": 6.69, "bare_electron_affinity_eV": 4.55}, "fit": "1 cell of K₂PdCl₆(100) on 4 of CaO(100), with [01-1] along [011], in 45.9 Å² and 109 atoms; the film is strained by −0.4% and −0.4% in the plane and +0.5% along its normal", "values": {"valence_offset_eV": -1.14, "conduction_offset_eV": -4.31, "work_of_separation_J_per_m2": 0.42, "shortest_distance_across_A": 2.69, "interface_dipole_eV": 0.36, "alignment": "staggered (type II), with the lower conduction edge in K₂PdCl₆ and the higher valence edge in CaO"}, "standard_errors": {"valence_offset_eV": 0.2, "conduction_offset_eV": 0.2, "interface_dipole_eV": 0.2}, "definitions": {"valence_offset_eV": "The film's valence edge less the substrate's.", "conduction_offset_eV": "The film's conduction edge less the substrate's.", "work_of_separation_J_per_m2": "The energy to part the interface into two relaxed slabs, with the film still strained.", "shortest_distance_across_A": "The shortest distance between an atom of the substrate and one of the film.", "interface_dipole_eV": "How far joining raises the film's levels against the substrate's, from where a common vacuum level puts them.", "standard_errors": "Rough allowances for tied endings, a field in a slab, charge in r²SCAN's bands or a semimetal's gap on the k-mesh. They aren't statistical, and leave out the method's own error."}, "search": ["the learned potential PET-MAD, with D3's dispersion, relaxed 32 placings, and has a work of separation of 0.76 J/m² for this one", "CaO ends, before relaxing and in one cell of its face, in CaO, CaO at 2.4 Å", "K₂PdCl₆ ends, before relaxing and in one cell of its face, in KCl, PdCl₄ at 2.4 Å (the cut goes through a plane of K₂Cl₂, and leaves it partly filled, with KCl)"], "other_endings": [], "bonding": "shortest distance across 2.69 Å (Cl–O, the film's atom first); contacts within 1.17 times their covalent radii and 0.7 Å of both atoms' shortest: Cl–Ca 10.9 per nm² at 2.92–3.19 Å", "structure": {"cell_A": [[6.778, 0.0, 0.0], [0.0, 6.778, 0.0], [0.0, 0.0, 57.6]], "symbols": "Ca O Ca O Ca O Ca O Ca O Ca O Ca O Ca O Ca O Ca O Ca O Ca O Ca O Ca O Ca O Ca O Ca O Ca O Ca O Ca O Ca O Ca O Ca O Ca O Ca O Ca O Ca O Ca O Ca O Ca O Ca O Ca O K Cl Pd Cl Cl Cl Cl Cl K K Cl Pd Cl Cl Cl Cl Cl K K Cl Pd Cl Cl Cl Cl Cl K K Cl Pd Cl Cl Cl Cl Cl K K Cl Pd Cl Cl Cl Cl Cl K", "substrate_atoms": 64, "positions_from_the_learned_potential_A": [[1.7, 1.69, 7.17], [6.78, 6.78, 7.2], [0.0, 6.78, 9.53], [1.69, 1.69, 9.54], [1.69, 1.69, 11.92], [0.0, 6.78, 11.92], [0.0, 6.78, 14.32], [1.69, 1.69, 14.32], [1.69, 1.69, 16.72], [0.0, 6.78, 16.72], [0.0, 6.78, 19.11], [1.69, 1.69, 19.11], [1.69, 1.69, 21.52], [0.01, 6.77, 21.46], [6.76, 0.04, 24.0], [1.7, 1.69, 23.76], [1.7, 5.08, 7.17], [6.78, 3.39, 7.2], [0.0, 3.39, 9.53], [1.69, 5.08, 9.54], [1.69, 5.08, 11.92], [0.0, 3.39, 11.92], [0.0, 3.39, 14.32], [1.69, 5.08, 14.32], [1.69, 5.08, 16.72], [0.0, 3.39, 16.72], [0.0, 3.39, 19.11], [1.69, 5.08, 19.11], [1.69, 5.09, 21.56], [0.01, 3.4, 21.46], [6.76, 3.36, 23.92], [1.7, 5.09, 23.91], [5.08, 1.69, 7.17], [3.39, 6.78, 7.2], [3.39, 6.78, 9.53], [5.08, 1.69, 9.54], [5.08, 1.69, 11.92], [3.39, -0.0, 11.92], [3.39, -0.0, 14.32], [5.08, 1.69, 14.32], [5.08, 1.69, 16.72], [3.39, -0.0, 16.72], [3.39, -0.0, 19.11], [5.08, 1.69, 19.11], [5.08, 1.68, 21.5], [3.39, 6.77, 21.46], [3.41, 0.04, 23.99], [5.09, 1.68, 23.72], [5.08, 5.08, 7.17], [3.39, 3.39, 7.2], [3.39, 3.39, 9.53], [5.08, 5.08, 9.54], [5.08, 5.08, 11.92], [3.39, 3.39, 11.92], [3.39, 3.39, 14.32], [5.08, 5.08, 14.32], [5.08, 5.08, 16.72], [3.39, 3.39, 16.72], [3.39, 3.39, 19.11], [5.08, 5.08, 19.11], [5.08, 5.09, 21.52], [3.38, 3.4, 21.46], [3.41, 3.37, 23.92], [5.08, 5.05, 23.76], [1.69, 1.58, 50.0], [5.07, 1.53, 50.43], [5.08, 1.51, 48.09], [6.71, 3.17, 48.05], [3.44, 6.65, 48.07], [3.44, 3.16, 48.04], [6.71, 6.64, 48.08], [5.08, 1.5, 45.77], [5.07, 4.9, 45.65], [1.69, 1.51, 45.57], [1.68, 4.91, 45.51], [1.68, 4.91, 43.19], [3.33, 6.54, 43.18], [0.04, 3.27, 43.19], [0.05, 6.55, 43.19], [3.32, 3.26, 43.19], [1.69, 4.91, 40.86], [1.68, 1.52, 40.77], [5.07, 4.91, 40.77], [5.08, 1.52, 40.67], [5.07, 1.52, 38.35], [6.72, 3.15, 38.35], [3.43, 6.66, 38.35], [3.44, 3.16, 38.35], [6.71, 6.65, 38.35], [5.08, 1.52, 36.03], [5.07, 4.91, 35.93], [1.68, 1.52, 35.93], [1.69, 4.91, 35.84], [1.68, 4.91, 33.52], [3.33, 6.54, 33.51], [0.04, 3.27, 33.52], [0.05, 6.55, 33.52], [3.32, 3.26, 33.52], [1.69, 4.84, 31.11], [1.66, 1.55, 31.38], [5.07, 5.08, 31.4], [5.18, 3.06, 29.22], [5.11, 1.15, 27.86], [0.08, 2.05, 26.57], [3.47, 0.14, 29.2], [3.38, 2.12, 26.59], [6.71, 0.07, 29.18], [5.06, 6.07, 26.42], [1.73, 4.62, 27.77]], "relaxed_positions_A": [[1.7, 1.69, 7.17], [6.78, 6.78, 7.2], [0.0, 6.78, 9.53], [1.69, 1.69, 9.54], [1.69, 1.69, 11.92], [0.0, 6.78, 11.92], [0.0, 6.78, 14.32], [1.69, 1.69, 14.32], [1.69, 1.69, 16.72], [0.0, 6.78, 16.72], [0.0, 6.78, 19.11], [1.69, 1.69, 19.11], [1.69, 1.69, 21.5], [0.0, 6.77, 21.52], [6.77, 0.04, 23.98], [1.7, 1.7, 23.78], [1.7, 5.08, 7.17], [6.78, 3.39, 7.2], [0.0, 3.39, 9.53], [1.69, 5.08, 9.54], [1.69, 5.08, 11.92], [0.0, 3.39, 11.92], [0.0, 3.39, 14.32], [1.69, 5.08, 14.32], [1.69, 5.08, 16.72], [0.0, 3.39, 16.72], [0.0, 3.39, 19.11], [1.69, 5.08, 19.11], [1.69, 5.09, 21.55], [0.01, 3.4, 21.51], [6.77, 3.36, 23.92], [1.69, 5.09, 23.93], [5.08, 1.69, 7.17], [3.39, 6.78, 7.2], [3.39, 6.78, 9.53], [5.08, 1.69, 9.54], [5.08, 1.69, 11.92], [3.39, 0.0, 11.92], [3.39, 0.0, 14.32], [5.08, 1.69, 14.32], [5.08, 1.69, 16.72], [3.39, 0.0, 16.72], [3.39, 0.0, 19.11], [5.08, 1.69, 19.11], [5.08, 1.69, 21.49], [3.38, 6.77, 21.52], [3.4, 0.04, 23.97], [5.08, 1.69, 23.72], [5.08, 5.08, 7.17], [3.39, 3.39, 7.2], [3.39, 3.39, 9.53], [5.08, 5.08, 9.54], [5.08, 5.08, 11.92], [3.39, 3.39, 11.92], [3.39, 3.39, 14.32], [5.08, 5.08, 14.32], [5.08, 5.08, 16.72], [3.39, 3.39, 16.72], [3.39, 3.39, 19.11], [5.08, 5.08, 19.11], [5.08, 5.09, 21.5], [3.38, 3.4, 21.51], [3.4, 3.37, 23.92], [5.08, 5.04, 23.8], [1.67, 1.6, 49.93], [5.05, 1.55, 50.36], [5.06, 1.54, 48.02], [6.69, 3.19, 47.97], [3.42, 6.67, 48.0], [3.43, 3.19, 47.97], [6.7, 6.67, 48.01], [5.06, 1.52, 45.7], [5.06, 4.93, 45.57], [1.67, 1.54, 45.5], [1.66, 4.93, 45.44], [1.67, 4.93, 43.11], [3.32, 6.57, 43.11], [0.02, 3.29, 43.11], [0.03, 6.58, 43.11], [3.3, 3.28, 43.12], [1.67, 4.93, 40.79], [1.67, 1.54, 40.7], [5.06, 4.93, 40.7], [5.06, 1.54, 40.6], [5.06, 1.54, 38.28], [6.7, 3.18, 38.28], [3.41, 6.68, 38.28], [3.42, 3.19, 38.28], [6.69, 6.67, 38.28], [5.06, 1.54, 35.96], [5.06, 4.93, 35.86], [1.67, 1.54, 35.86], [1.67, 4.93, 35.77], [1.67, 4.93, 33.44], [3.32, 6.57, 33.44], [0.02, 3.29, 33.44], [0.03, 6.58, 33.45], [3.3, 3.28, 33.45], [1.68, 4.86, 31.07], [1.63, 1.58, 31.26], [5.05, 5.12, 31.31], [5.28, 2.99, 29.27], [5.13, 1.11, 27.82], [0.1, 1.98, 26.51], [3.47, 0.1, 29.14], [3.43, 2.14, 26.57], [6.71, -0.02, 29.11], [5.05, 6.08, 26.29], [1.71, 4.61, 27.67]], "largest_force_eV_per_A": 0.027}, "notes_on_the_results": {"warnings": ["The slab of K₂PdCl₆ carries a field, by which its levels are put 0.19 eV lower at the interface than in its middle. The values are less sure for that.", "K₂PdCl₆'s bare levels, and so the dipole, are those of its partly filled plane, and may be far from a real surface's. So may the line-up, where the crystals hardly bond.", "In r²SCAN's narrower gaps the two crystals' bands overlap, so charge that passes between them may make the offsets too small.", "The joined cell has rearranged, moving an atom of K in K₂PdCl₆ by 4.0 Å, and another search could end elsewhere."]}, "run_times": ["structure search with the learned potential PET-MAD and D3 (109 atoms): 171 s on 16 vCPUs (AMD EPYC).", "r²SCAN+rVV10 potentials and edges of a bulk crystal in our DFT code, 2 runs (2 to 9 atoms): 4 to 6 s each on 16 vCPUs (AMD EPYC).", "HSE06 band edges of a bulk crystal in our DFT code, 2 runs (2 to 9 atoms): 9 to 10 s each on 16 vCPUs (AMD EPYC).", "r²SCAN+rVV10 relaxation of a slab in our DFT code, 3 runs (45 to 109 atoms): 48 to 1,313 s each on 16 vCPUs (AMD EPYC, Intel Xeon).", "r²SCAN+rVV10 single point of a slab in our DFT code, 3 runs (45 to 109 atoms): 24 to 421 s each on 16 vCPUs (AMD EPYC, Intel Xeon)."]}